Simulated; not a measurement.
{"formula": "AuGa5Te8", "space_group": "C2", "property": "surface energy and band edges", "of": {"face": "(1 1 0)", "terminations": ["Te, with 2 Te at 0.11 Å, Te at 0.20 Å and 3 Ga at 1.03 Å beneath it as cut", "AuGa2, with 3 Te at 0.71 Å beneath it as cut"]}, "method": {"name": "r²SCAN+rVV10 on a slab", "program": "dft"}, "notes": ["The cut breaks 3.2 Ga–Te (2.68 to 2.70 Å) and 1.6 Au–Te (2.70 Å) bonds per nm², for the two new faces together.", "The slab's two sides differ, so its energy and stress are their means, and any pair of numbers is in the order of the terminations.", "The slab is bare and stoichiometric. A learned potential (PET-OMat) chose its cut.", "The values leave out spin–orbit coupling.", "The remaining notes are on the crystal's structure and ground state.", "The ground state's two gaps alone don't show whether spin–orbit coupling has inverted the bands.", "Without spin–orbit coupling, a narrow gap in r²SCAN+rVV10 of a compound of Sb, Te, Hg or Tl can be too wide as well as too narrow.", "With spin–orbit coupling a gap in r²SCAN+rVV10 is usually too narrow, unless the bands are inverted, so it needn't be nearer the real one than the gap without."], "caution": "Some of these results are doubtful; see the notes after them.", "values": {"mean_surface_energy_J_per_m2": null, "ionisation_energy_eV": null, "electron_affinity_eV": null}, "structure": {"cell": {"a": 8.474, "b": 11.872, "c": 8.479, "beta": 90.29}, "sites": [["Au", "2a", 0, 0, 0], ["Ga", "2a", 0, 0.4861, 0], ["Ga", "2b", 0, 0.0105, 0.5], ["Ga", "2b", 0, 0.4974, 0.5], ["Ga", "4c", 0.2351, 0.2481, 0.2494], ["Te", "4c", 0.0079, 0.6304, 0.2475], ["Te", "4c", 0.0274, 0.1363, 0.7466], ["Te", "4c", 0.2448, 0.868, 0.4825], ["Te", "4c", 0.2492, 0.3596, 0.9846]], "relaxed_in": "r²SCAN+rVV10", "starting_structure": "a guess, made by putting other elements into another crystal's structure, and relaxing or resizing it with learned potentials", "slab": {"atoms": 42, "thickness_A": 20.7, "surface_cell": {"a": 7.29, "b": 8.48, "gamma": 90.2}}}, "ground_state": {"method": "r²SCAN+rVV10", "program": "dft", "energy_above_hull_meV_per_atom": 4, "magnetic_order": "none"}, "notes_on_the_results": {"notes": ["As cut, the slab seems to have an electric field inside, from a polar cut or from charge that passes between its sides, and it wasn't relaxed. Another termination of this face needn't have one. Such a field tilts a slab's levels, and makes its energy depend on its thickness. So its figures are unreliable, and none is given as a value."], "on_the_method": {"known_error": "None applies, since it gives no value."}}, "run_times": {"this_property": ["The learned potential PET-OMat, first guess at the structure, which DFT may not use (14 atoms): 10 s on 4 vCPUs (AMD EPYC).", "The learned potential PET-OMat, screening and relaxations of candidate slabs, 4 runs (at most 128 atoms): from 69 s (1 face) to 5.7 min (16 faces) on 16 vCPUs, summing to 12 min.", "r²SCAN+rVV10 relaxation in a fixed cell, 8 runs (cell with vacuum): from 46 s (28 atoms, 8 k-points, 7 steps) to 8.1 min (84 atoms, 15 k-points, 7 steps) on 16 vCPUs (Intel Xeon), summing to 33 min.", "r²SCAN+rVV10 single point, 30 runs: from 11 s (14 atoms, 4×4×4 k-mesh) to 9.3 min (84 atoms, 32 k-points, cell with vacuum) on 16 vCPUs, summing to 81 min.", "r²SCAN+rVV10 single point with band energies, 2 runs (cell with vacuum): 6.8 min (70 atoms, 12 k-points, bands at 14 k-points) and 7.2 min (42 atoms, 40 k-points, bands at 17 k-points) on 16 vCPUs (Intel Xeon).", "r²SCAN+rVV10 single point with band energies, 2 runs (14 atoms, bands at 1 k-point): 20 s (45 k-points) and 59 s (48 k-points) on 4 vCPUs (Intel Xeon).", "HSE06 single point with band energies (14 atoms, 45 k-points, bands at 2 k-points): 26 s on 32 vCPUs (AMD EPYC).", "HSE06 single point with band energies (14 atoms, 45 k-points, bands at 5 k-points): 64 s on 32 vCPUs (AMD EPYC).", "HSE06 single point, 3 runs (cell with vacuum): from 4.2 min (42 atoms, 4 k-points) to 17 min (56 atoms, 6 k-points) on 16 vCPUs (Intel Xeon), summing to 26 min.", "Together these used 45 vCPU-hours.", "These runs were for 7 cuts of its faces together."]}}